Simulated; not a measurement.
{"series": "Diffusion of Mo along grain boundaries of Ru (hcp)", "what_changes": "the boundary", "about": "These values are gathered from the members' own records, and the series may have further members that aren't given here. A pair of members is compared in the methods that have both. The methods disagree on it if two put it in opposite orders, each by more than any stated margin, and it's otherwise too close to tell if one is within that margin. Signs are counted likewise. A percentage is null where the mean size is within the margin. Agreement between methods doesn't show that they're right.", "quantities": [{"quantity": "activation energy in the easiest direction, in eV", "methods_and_checks": ["r²SCAN forms and saddles in the DFT code, from a learned potential's search, with the other methods as single points on those structures, scaled to their own lattices. They're at 0 K, with one defect in a small periodic cell. Each activation energy counts from the lowest state in its own cell, so a boundary that binds the mover can have a higher one than the crystal and still carry more. H, B, C, N and O were made to travel only as interstitials. This sort missed its lab check, of activation energies in metals. Differences between guests in one metal were off by 0.41 eV, or 148% of their measured size. Differences between metals' self-diffusion were off by 0.50 eV, or 54% of their measured size. Most guests' measurements are of the triple product, which includes segregation, and were compared with the route's top over the guest in the perfect crystal. The median of three of our higher-energy boundaries stood for a polycrystal. Each was taken in its easiest direction, though a real polycrystal needs the harder ones too."], "members": [{"member": "Σ13 (31-40)[0001] symmetric tilt boundary", "r²SCAN": 2.99, "PBEsol": 3.27, "RPBE": 2.79}, {"member": "(10-11)[1-210] symmetric tilt boundary", "r²SCAN": 3.89, "PBEsol": 4.12, "RPBE": 3.64}, {"member": "(11-22)[1-100] symmetric tilt boundary", "r²SCAN": 3.6, "PBEsol": 3.81, "RPBE": 3.35}, {"member": "(10-13)[1-210] symmetric tilt boundary", "r²SCAN": 3.26, "PBEsol": 3.49, "RPBE": 3.06}, {"member": "(10-12)[1-210] symmetric tilt boundary", "r²SCAN": 3.88, "PBEsol": 4.13, "RPBE": 3.62}, {"member": "(11-21)[1-100] symmetric tilt boundary", "r²SCAN": 3.25, "PBEsol": 3.48, "RPBE": 3.04}, {"member": "(20-21)[1-210] symmetric tilt boundary", "r²SCAN": 3.07, "PBEsol": 3.27, "RPBE": 2.86}, {"member": "Σ7 (0001) twist boundary", "r²SCAN": 3.49, "PBEsol": 3.71, "RPBE": 3.28}, {"member": "Σ7 (21-30)[0001] symmetric tilt boundary", "note": "For Mo as an interstitial, or on a site beside an interstitial Ru atom, at the boundary: its highest hop along [0001] moves 3 atoms at once, by 6.5 Å in all, in a cell only 8.3 Å wide, so its barrier may depend on that width.", "r²SCAN": 2.55, "PBEsol": 2.77, "RPBE": 2.38}, {"member": "(11-23)[1-100] symmetric tilt boundary", "r²SCAN": 2.69, "PBEsol": 2.84, "RPBE": 2.49}, {"member": "(21-31) twin boundary", "r²SCAN": 3.06, "PBEsol": 3.13, "RPBE": 2.79}, {"member": "(11-24)[1-100] symmetric tilt boundary", "note": "For Mo as an interstitial, or on a site beside an interstitial Ru atom, at the boundary: in this narrow cell it can travel through its periodic image, by a closed row of displaced atoms or by leaving a part of itself behind, which is no lone defect's route. Such forms, and the hops whose proposed paths do so, were set aside. ", "r²SCAN": 2.84, "PBEsol": 2.97, "RPBE": 2.62}], "agreement": {"margin": 0.05, "all methods": {"on_each_member's_sign": {"agree": 12, "disagree": 0}, "on_each_pair's_order": {"agree": 61, "disagree": 1, "too_close_to_tell": 4}}, "PBEsol against r²SCAN": {"on_each_member's_sign": {"agree": 12, "disagree": 0}, "on_each_pair's_order": {"agree": 61, "disagree": 1, "too_close_to_tell": 4}, "mean_difference": 0.202, "mean_absolute_difference_as_percent_of_the_mean_size": 6.3, "mean_absolute_difference_in_changes_between_members_as_percent_of_their_mean_size": 12.2}, "RPBE against r²SCAN": {"on_each_member's_sign": {"agree": 12, "disagree": 0}, "on_each_pair's_order": {"agree": 62, "disagree": 0, "too_close_to_tell": 4}, "mean_difference": -0.221, "mean_absolute_difference_as_percent_of_the_mean_size": 6.9, "mean_absolute_difference_in_changes_between_members_as_percent_of_their_mean_size": 6.7}}}, {"quantity": "segregation energy of the lowest state, in eV (negative where it's bound)", "methods_and_checks": ["r²SCAN forms and saddles in the DFT code, from a learned potential's search, with the other methods as single points on those structures, scaled to their own lattices. They're at 0 K, with one defect in a small periodic cell. Each activation energy counts from the lowest state in its own cell, so a boundary that binds the mover can have a higher one than the crystal and still carry more. H, B, C, N and O were made to travel only as interstitials. This sort missed its lab check, of activation energies in metals. Differences between guests in one metal were off by 0.41 eV, or 148% of their measured size. Differences between metals' self-diffusion were off by 0.50 eV, or 54% of their measured size. Most guests' measurements are of the triple product, which includes segregation, and were compared with the route's top over the guest in the perfect crystal. The median of three of our higher-energy boundaries stood for a polycrystal. Each was taken in its easiest direction, though a real polycrystal needs the harder ones too."], "members": [{"member": "Σ13 (31-40)[0001] symmetric tilt boundary", "r²SCAN": -0.38, "PBEsol": -0.44, "RPBE": -0.34}, {"member": "(10-11)[1-210] symmetric tilt boundary", "r²SCAN": -0.23, "PBEsol": -0.25, "RPBE": -0.21}, {"member": "(11-22)[1-100] symmetric tilt boundary", "r²SCAN": -0.15, "PBEsol": -0.17, "RPBE": -0.14}, {"member": "(10-13)[1-210] symmetric tilt boundary", "r²SCAN": -0.27, "PBEsol": -0.28, "RPBE": -0.23}, {"member": "(10-12)[1-210] symmetric tilt boundary", "r²SCAN": -0.26, "PBEsol": -0.29, "RPBE": -0.23}, {"member": "(11-21)[1-100] symmetric tilt boundary", "r²SCAN": -0.18, "PBEsol": -0.18, "RPBE": -0.15}, {"member": "(20-21)[1-210] symmetric tilt boundary", "r²SCAN": -0.21, "PBEsol": -0.22, "RPBE": -0.19}, {"member": "Σ7 (0001) twist boundary", "r²SCAN": -0.13, "PBEsol": -0.13, "RPBE": -0.11}, {"member": "Σ7 (21-30)[0001] symmetric tilt boundary", "note": "For Mo as an interstitial, or on a site beside an interstitial Ru atom, at the boundary: its highest hop along [0001] moves 3 atoms at once, by 6.5 Å in all, in a cell only 8.3 Å wide, so its barrier may depend on that width.", "r²SCAN": -0.41, "PBEsol": -0.47, "RPBE": -0.36}, {"member": "(11-23)[1-100] symmetric tilt boundary", "r²SCAN": -0.34, "PBEsol": -0.38, "RPBE": -0.3}, {"member": "(21-31) twin boundary", "r²SCAN": -0.32, "PBEsol": -0.33, "RPBE": -0.27}, {"member": "(11-24)[1-100] symmetric tilt boundary", "note": "For Mo as an interstitial, or on a site beside an interstitial Ru atom, at the boundary: in this narrow cell it can travel through its periodic image, by a closed row of displaced atoms or by leaving a part of itself behind, which is no lone defect's route. Such forms, and the hops whose proposed paths do so, were set aside. ", "r²SCAN": -0.15, "PBEsol": -0.18, "RPBE": -0.13}], "agreement": {"margin": 0.05, "all methods": {"on_each_member's_sign": {"agree": 12, "disagree": 0}, "on_each_pair's_order": {"agree": 45, "disagree": 0, "too_close_to_tell": 21}}, "PBEsol against r²SCAN": {"on_each_member's_sign": {"agree": 12, "disagree": 0}, "on_each_pair's_order": {"agree": 46, "disagree": 0, "too_close_to_tell": 20}, "mean_difference": -0.0242, "mean_absolute_difference_as_percent_of_the_mean_size": 9.6, "mean_absolute_difference_in_changes_between_members_as_percent_of_their_mean_size": 21.2}, "RPBE against r²SCAN": {"on_each_member's_sign": {"agree": 12, "disagree": 0}, "on_each_pair's_order": {"agree": 46, "disagree": 0, "too_close_to_tell": 20}, "mean_difference": 0.0308, "mean_absolute_difference_as_percent_of_the_mean_size": 12.2, "mean_absolute_difference_in_changes_between_members_as_percent_of_their_mean_size": 13.7}}}, {"quantity": "activation energy in the easiest direction less the perfect crystal's, in eV", "methods_and_checks": ["r²SCAN forms and saddles in the DFT code, from a learned potential's search, with the other methods as single points on those structures, scaled to their own lattices. They're at 0 K, with one defect in a small periodic cell. Each activation energy counts from the lowest state in its own cell, so a boundary that binds the mover can have a higher one than the crystal and still carry more. H, B, C, N and O were made to travel only as interstitials. This sort missed its lab check, of activation energies in metals. Differences between guests in one metal were off by 0.41 eV, or 148% of their measured size. Differences between metals' self-diffusion were off by 0.50 eV, or 54% of their measured size. Most guests' measurements are of the triple product, which includes segregation, and were compared with the route's top over the guest in the perfect crystal. The median of three of our higher-energy boundaries stood for a polycrystal. Each was taken in its easiest direction, though a real polycrystal needs the harder ones too."], "members": [{"member": "Σ13 (31-40)[0001] symmetric tilt boundary", "r²SCAN": -2.27, "PBEsol": -2.28, "RPBE": -2.1}, {"member": "(10-11)[1-210] symmetric tilt boundary", "r²SCAN": -1.37, "PBEsol": -1.43, "RPBE": -1.26}, {"member": "(11-22)[1-100] symmetric tilt boundary", "r²SCAN": -1.66, "PBEsol": -1.74, "RPBE": -1.54}, {"member": "(10-13)[1-210] symmetric tilt boundary", "r²SCAN": -2.0, "PBEsol": -2.07, "RPBE": -1.84}, {"member": "(10-12)[1-210] symmetric tilt boundary", "r²SCAN": -1.38, "PBEsol": -1.42, "RPBE": -1.27}, {"member": "(11-21)[1-100] symmetric tilt boundary", "r²SCAN": -2.01, "PBEsol": -2.07, "RPBE": -1.86}, {"member": "(20-21)[1-210] symmetric tilt boundary", "r²SCAN": -2.19, "PBEsol": -2.29, "RPBE": -2.03}, {"member": "Σ7 (0001) twist boundary", "r²SCAN": -1.77, "PBEsol": -1.84, "RPBE": -1.62}, {"member": "Σ7 (21-30)[0001] symmetric tilt boundary", "note": "For Mo as an interstitial, or on a site beside an interstitial Ru atom, at the boundary: its highest hop along [0001] moves 3 atoms at once, by 6.5 Å in all, in a cell only 8.3 Å wide, so its barrier may depend on that width.", "r²SCAN": -2.71, "PBEsol": -2.79, "RPBE": -2.51}, {"member": "(11-23)[1-100] symmetric tilt boundary", "r²SCAN": -2.57, "PBEsol": -2.71, "RPBE": -2.41}, {"member": "(21-31) twin boundary", "r²SCAN": -2.2, "PBEsol": -2.42, "RPBE": -2.11}, {"member": "(11-24)[1-100] symmetric tilt boundary", "note": "For Mo as an interstitial, or on a site beside an interstitial Ru atom, at the boundary: in this narrow cell it can travel through its periodic image, by a closed row of displaced atoms or by leaving a part of itself behind, which is no lone defect's route. Such forms, and the hops whose proposed paths do so, were set aside. ", "r²SCAN": -2.42, "PBEsol": -2.58, "RPBE": -2.27}], "agreement": {"margin": 0.05, "all methods": {"on_each_member's_sign": {"agree": 12, "disagree": 0}, "on_each_pair's_order": {"agree": 61, "disagree": 1, "too_close_to_tell": 4}}, "PBEsol against r²SCAN": {"on_each_member's_sign": {"agree": 12, "disagree": 0}, "on_each_pair's_order": {"agree": 61, "disagree": 1, "too_close_to_tell": 4}, "mean_difference": -0.0908, "mean_absolute_difference_as_percent_of_the_mean_size": 4.4, "mean_absolute_difference_in_changes_between_members_as_percent_of_their_mean_size": 12.3}, "RPBE against r²SCAN": {"on_each_member's_sign": {"agree": 12, "disagree": 0}, "on_each_pair's_order": {"agree": 62, "disagree": 0, "too_close_to_tell": 4}, "mean_difference": 0.144, "mean_absolute_difference_as_percent_of_the_mean_size": 7.0, "mean_absolute_difference_in_changes_between_members_as_percent_of_their_mean_size": 6.8}}}, {"quantity": "activation energy of that mover's dilute flux in the easiest direction less the perfect crystal's, in eV (with the segregation energy counted)", "methods_and_checks": ["r²SCAN forms and saddles in the DFT code, from a learned potential's search, with the other methods as single points on those structures, scaled to their own lattices. They're at 0 K, with one defect in a small periodic cell. Each activation energy counts from the lowest state in its own cell, so a boundary that binds the mover can have a higher one than the crystal and still carry more. H, B, C, N and O were made to travel only as interstitials. This sort missed its lab check, of activation energies in metals. Differences between guests in one metal were off by 0.41 eV, or 148% of their measured size. Differences between metals' self-diffusion were off by 0.50 eV, or 54% of their measured size. Most guests' measurements are of the triple product, which includes segregation, and were compared with the route's top over the guest in the perfect crystal. The median of three of our higher-energy boundaries stood for a polycrystal. Each was taken in its easiest direction, though a real polycrystal needs the harder ones too."], "members": [{"member": "Σ13 (31-40)[0001] symmetric tilt boundary", "r²SCAN": -2.65, "PBEsol": -2.72, "RPBE": -2.44}, {"member": "(10-11)[1-210] symmetric tilt boundary", "r²SCAN": -1.59, "PBEsol": -1.68, "RPBE": -1.47}, {"member": "(11-22)[1-100] symmetric tilt boundary", "r²SCAN": -1.82, "PBEsol": -1.91, "RPBE": -1.68}, {"member": "(10-13)[1-210] symmetric tilt boundary", "r²SCAN": -2.27, "PBEsol": -2.34, "RPBE": -2.07}, {"member": "(10-12)[1-210] symmetric tilt boundary", "r²SCAN": -1.64, "PBEsol": -1.71, "RPBE": -1.5}, {"member": "(11-21)[1-100] symmetric tilt boundary", "r²SCAN": -2.19, "PBEsol": -2.25, "RPBE": -2.01}, {"member": "(20-21)[1-210] symmetric tilt boundary", "r²SCAN": -2.4, "PBEsol": -2.51, "RPBE": -2.22}, {"member": "Σ7 (0001) twist boundary", "r²SCAN": -1.9, "PBEsol": -1.98, "RPBE": -1.73}, {"member": "Σ7 (21-30)[0001] symmetric tilt boundary", "note": "For Mo as an interstitial, or on a site beside an interstitial Ru atom, at the boundary: its highest hop along [0001] moves 3 atoms at once, by 6.5 Å in all, in a cell only 8.3 Å wide, so its barrier may depend on that width.", "r²SCAN": -3.12, "PBEsol": -3.26, "RPBE": -2.87}, {"member": "(11-23)[1-100] symmetric tilt boundary", "r²SCAN": -2.91, "PBEsol": -3.09, "RPBE": -2.71}, {"member": "(21-31) twin boundary", "r²SCAN": -2.53, "PBEsol": -2.75, "RPBE": -2.38}, {"member": "(11-24)[1-100] symmetric tilt boundary", "note": "For Mo as an interstitial, or on a site beside an interstitial Ru atom, at the boundary: in this narrow cell it can travel through its periodic image, by a closed row of displaced atoms or by leaving a part of itself behind, which is no lone defect's route. Such forms, and the hops whose proposed paths do so, were set aside. ", "r²SCAN": -2.57, "PBEsol": -2.76, "RPBE": -2.4}], "agreement": {"margin": 0.05, "all methods": {"on_each_member's_sign": {"agree": 12, "disagree": 0}, "on_each_pair's_order": {"agree": 61, "disagree": 0, "too_close_to_tell": 5}}, "PBEsol against r²SCAN": {"on_each_member's_sign": {"agree": 12, "disagree": 0}, "on_each_pair's_order": {"agree": 62, "disagree": 0, "too_close_to_tell": 4}, "mean_difference": -0.114, "mean_absolute_difference_as_percent_of_the_mean_size": 5.0, "mean_absolute_difference_in_changes_between_members_as_percent_of_their_mean_size": 10.5}, "RPBE against r²SCAN": {"on_each_member's_sign": {"agree": 12, "disagree": 0}, "on_each_pair's_order": {"agree": 62, "disagree": 0, "too_close_to_tell": 4}, "mean_difference": 0.176, "mean_absolute_difference_as_percent_of_the_mean_size": 7.6, "mean_absolute_difference_in_changes_between_members_as_percent_of_their_mean_size": 7.2}}}]}